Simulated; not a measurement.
{"formula": "Cu3InCr8S16", "space_group": "R3m", "property": "plasma frequency and Fermi velocity", "method": {"name": "r²SCAN", "program": "The DFT code and BoltzTraP2 26.3.1", "known_error": "In our tests on 28 metals, its plasma frequencies missed the measured ones by 13% in the median and were mostly too high, most of all in the magnets Fe and FeSn, at 1.7 and 2.6 times the measured."}, "notes": ["BoltzTraP2 interpolated the bands from 132 irreducible k-points. The sums over the Fermi surface are at 300 K, without spin–orbit coupling. The plasma frequency is Drude's, unscreened. All electrons are taken to have one mean free path λ, which isn't calculated. Correlations that make electrons heavier are left out.", "These are the figures of the magnetic order that is given, and can change much with that order.", "The remaining notes are on the crystal's structure and ground state.", "Without a U, r²SCAN can turn an insulating sulfide or selenide with moments into a metal, as r²SCAN did GaV₄S₈ in our tests, though most such metals had no gap in HSE06 either.", "r²SCAN can give a metal moments that are too large, or that the real one lacks, and can choose the wrong order."], "values": {"plasma_frequency_eV": 0.85, "rms_fermi_velocity_1e5_m_per_s": 1.31, "resistivity_times_mean_free_path_1e-16_ohm_m2": 95.1, "lowest_plasma_frequency_eV": 0.71, "highest_plasma_frequency_eV": 0.92, "resistivity_times_mean_free_path_along_best_axis_1e-16_ohm_m2": 83.0, "resistivity_times_mean_free_path_along_worst_axis_1e-16_ohm_m2": 134, "spin_polarisation_of_current_percent": 96}, "structure": {"cell": {"a": 7.056, "c": 34.474}, "sites": [["Cu", "3a", 0, 0, 0], ["Cu", "3a", 0, 0, 0.1246], ["Cu", "3a", 0, 0, 0.5004], ["In", "3a", 0, 0, 0.6254], ["Cr", "3a", 0, 0, 0.3149], ["Cr", "3a", 0, 0, 0.8112], ["Cr", "9b", 0.1635, 0.8365, 0.3978], ["Cr", "9b", 0.1636, 0.8364, 0.8929], ["S", "3a", 0, 0, 0.1902], ["S", "3a", 0, 0, 0.4347], ["S", "3a", 0, 0, 0.696], ["S", "3a", 0, 0, 0.9324], ["S", "9b", 0.1472, 0.8528, 0.2677], ["S", "9b", 0.1574, 0.8426, 0.7697], ["S", "9b", 0.1773, 0.8227, 0.0228], ["S", "9b", 0.1771, 0.8229, 0.5209]], "relaxed_in": "r²SCAN", "starting_structure": "a guess, made by putting other elements into another crystal's structure, and relaxing or resizing it with learned potentials"}, "ground_state": {"method": "r²SCAN", "program": "dft", "energy_above_hull_meV_per_atom": 5, "magnetic_order": "ferromagnetic"}, "notes_on_the_results": {"notes": ["The plasma frequency is 0.92 eV in the ab plane and 0.71 along c, with a root mean square of 0.85.", "The resistivity times λ is 83.0 × 10⁻¹⁶ Ω m² in the ab plane and 134 along c, with a harmonic mean of 95.1.", "The mean plasma frequency is 0.84 eV for the majority spin and 0.12 eV for the minority spin, which add in squares. In these sums the two spins have 0.28 and 0.01 states per eV and atom, with root-mean-square velocities of 1.31 and 1.34 × 10⁵ m/s. With one relaxation time, the current's spin polarisation is 96%, in favour of the majority spin.", "The remaining notes are on the crystal's structure and ground state.", "The ground state's Fermi level lies about 0.3 eV below a gap of about 0.3 eV, with 2 holes between them for every 28 atoms."]}, "run_times": {"this_property": ["r²SCAN single point with band energies, 7 runs (28 atoms, 196 k-points, spin-polarised): from 70 s (bands at 28 k-points) to 3.8 min (bands at 160 k-points) on 16 vCPUs (AMD EPYC), summing to 19 min.", "BoltzTraP2, band interpolation and Boltzmann transport, 3 runs (28 atoms, 13 bands): from 3 s (28 irreducible k-points) to 3 s (132 irreducible k-points) on 4 vCPUs (Intel Xeon), summing to 9 s.", "Together these used 5.2 vCPU-hours."]}}